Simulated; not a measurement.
{"material": "amorphous Si₉₂Sc₈ oxynitride with 36% N", "family": "silicate, aluminate and oxynitride glasses", "design": {"Al": 0, "Mg": 0, "Sr": 0, "La": 0, "Y": 0, "Sc": 8, "Ta": 0, "Ti": 0, "nitrogen": 36}, "nominal_atomic_percent": {"Si": 34.57, "Sc": 3.01, "O": 39.95, "N": 22.47}, "method": "One small cell of this glass, which a learned potential quenched from the melt. r²SCAN in the DFT code relaxed the atoms without spin, in a cell whose volume the potential had set, and HSE06 was run on the result. A gap lies between a cell's highest filled and lowest empty levels at Γ, so tail and defect states count. The formation energy is from the elements' crystals and O₂ and N₂ molecules, with no correction. The quench is many orders of magnitude faster than any real melt's, and the glass has no hydrogen or pores, so a deposited film may be denser or lighter. This composition may crystallise, unmix or lose nitrogen when it is really melted.", "check_against_measurements": "None of these values has been checked against measurements.", "atoms_in_the_cell": {"N": 18, "O": 32, "Sc": 2, "Si": 28}, "shows_crystalline_order": false, "formation_energy_ev_per_atom": -2.177, "r2scan_gap_ev": 3.201, "hse06_gap_ev": 4.383, "relaxation": {"converged": true, "steps": 8, "energy_change_ev": -0.103, "largest_force_left_ev_per_angstrom": 0.039}, "structure_from_the_learned_potential": {"cubic_cell_side_angstrom": 10.1, "positions_angstrom": {"N": [[6.99, 0.319, 1.555], [2.018, 2.337, 3.952], [2.485, 2.797, 9.18], [8.597, 6.156, 9.853], [3.276, 0.422, 4.808], [0.123, 1.082, 4.903], [9.937, 3.883, 3.516], [8.704, 9.485, 6.588], [1.954, 1.797, 6.983], [7.301, 7.193, 7.683], [7.134, 4.286, 8.403], [4.794, 8.929, 0.36], [7.419, 2.682, 2.908], [6.638, 10.096, 8.575], [6.788, 4.979, 3.352], [1.432, 6.535, 3.077], [5.117, 8.824, 6.333], [3.544, 1.186, 1.801]], "O": [[0.239, 5.118, 1.251], [3.882, 6.655, 1.586], [7.978, 3.752, 5.4], [7.983, 9.854, 3.979], [8.842, 6.51, 3.482], [1.012, 5.974, 8.933], [5.412, 9.77, 3.738], [6.837, 7.132, 5.066], [7.982, 2.299, 0.227], [9.649, 1.5, 2.224], [6.734, 7.842, 2.658], [6.434, 1.147, 6.465], [4.177, 0.864, 7.949], [7.43, 8.342, 0.235], [2.443, 0.094, 9.644], [3.705, 6.736, 8.973], [2.371, 4.135, 2.173], [0.09, 8.585, 4.259], [3.536, 4.36, 7.396], [9.529, 8.441, 8.914], [8.38, 2.045, 7.759], [5.097, 6.127, 6.737], [1.019, 4.408, 6.939], [2.4, 6.644, 6.787], [3.689, 7.817, 4.061], [5.921, 6.297, 9.949], [9.863, 6.911, 6.759], [4.779, 2.743, 3.713], [2.499, 8.768, 1.85], [9.739, 8.056, 1.56], [5.274, 3.702, 1.302], [9.727, 3.768, 9.171]], "Sc": [[3.421, 3.136, 0.901], [6.635, 3.324, 6.618]], "Si": [[0.344, 2.199, 3.535], [5.408, 0.089, 7.349], [2.691, 1.248, 8.505], [9.289, 9.77, 4.934], [6.112, 7.371, 6.468], [8.059, 1.678, 1.726], [6.412, 9.568, 0.131], [8.254, 3.148, 9.002], [4.595, 7.16, 0.193], [1.033, 4.875, 2.618], [3.697, 5.99, 7.529], [4.301, 9.168, 4.77], [6.785, 9.46, 2.973], [8.847, 7.979, 7.481], [2.166, 3.432, 7.614], [9.986, 5.21, 9.825], [2.892, 7.398, 2.672], [0.99, 6.007, 7.291], [8.206, 3.947, 3.799], [1.833, 1.284, 5.345], [8.911, 7.787, 0.195], [7.206, 6.595, 3.589], [5.918, 3.548, 2.751], [7.157, 5.935, 8.949], [3.522, 1.627, 3.455], [3.337, 9.842, 0.92], [10.089, 7.477, 3.072], [7.775, 0.582, 7.418]]}}, "structure_relaxed_by_dft": {"cubic_cell_side_angstrom": 10.1, "positions_angstrom": {"N": [[6.989, 0.299, 1.552], [2.007, 2.301, 3.945], [2.496, 2.821, 9.178], [8.614, 6.157, 9.839], [3.272, 0.419, 4.805], [0.11, 1.094, 4.905], [9.931, 3.878, 3.492], [8.702, 9.477, 6.586], [1.967, 1.799, 6.976], [7.294, 7.196, 7.694], [7.146, 4.28, 8.417], [4.789, 8.912, 0.351], [7.409, 2.662, 2.922], [6.637, 10.079, 8.582], [6.797, 4.98, 3.318], [1.426, 6.548, 3.065], [5.116, 8.826, 6.331], [3.566, 1.193, 1.794]], "O": [[0.265, 5.111, 1.24], [3.875, 6.643, 1.573], [7.961, 3.813, 5.391], [7.964, 9.883, 3.995], [8.839, 6.519, 3.514], [1.031, 5.964, 8.933], [5.405, 9.781, 3.736], [6.826, 7.124, 5.071], [7.977, 2.28, 0.239], [9.648, 1.481, 2.23], [6.744, 7.848, 2.671], [6.444, 1.143, 6.468], [4.202, 0.907, 7.938], [7.411, 8.307, 0.238], [2.476, 0.094, 9.622], [3.705, 6.707, 8.966], [2.402, 4.152, 2.214], [0.086, 8.606, 4.257], [3.52, 4.356, 7.37], [9.509, 8.476, 8.934], [8.364, 2.05, 7.762], [5.093, 6.127, 6.727], [1.001, 4.412, 6.932], [2.393, 6.646, 6.784], [3.692, 7.822, 4.046], [5.915, 6.27, 9.95], [9.856, 6.914, 6.786], [4.768, 2.757, 3.706], [2.503, 8.783, 1.847], [9.715, 8.057, 1.576], [5.296, 3.682, 1.278], [9.735, 3.757, 9.186]], "Sc": [[3.433, 3.157, 0.916], [6.687, 3.334, 6.643]], "Si": [[0.341, 2.191, 3.527], [5.407, 0.09, 7.346], [2.702, 1.276, 8.51], [9.277, 9.786, 4.928], [6.106, 7.374, 6.473], [8.061, 1.657, 1.742], [6.409, 9.541, 0.135], [8.264, 3.14, 9.024], [4.592, 7.147, 0.181], [1.045, 4.872, 2.624], [3.688, 5.975, 7.513], [4.302, 9.169, 4.764], [6.782, 9.456, 2.982], [8.844, 7.986, 7.505], [2.145, 3.426, 7.608], [10.003, 5.209, 9.825], [2.891, 7.408, 2.654], [0.991, 6.009, 7.296], [8.201, 3.948, 3.775], [1.827, 1.282, 5.339], [8.9, 7.782, 0.202], [7.201, 6.591, 3.589], [5.913, 3.54, 2.736], [7.163, 5.932, 8.958], [3.528, 1.632, 3.452], [3.336, 9.858, 0.918], [10.08, 7.482, 3.085], [7.768, 0.575, 7.418]]}}, "run_times": ["a learned potential's quench at 7 K/ps in LAMMPS, 4 melts to a run, 4 runs (399 to 402 atoms): 4,340 to 5,658 s each on 4 vCPUs (AMD EPYC).", "a learned potential's quench of 6 small cells in LAMMPS (80 atoms): 275 s on 4 vCPUs (AMD EPYC).", "r²SCAN relaxation, 6 runs (77 to 82 atoms): 17 to 62 s each on 16 vCPUs (AMD EPYC, Intel Xeon).", "r²SCAN single point, 6 runs (77 to 82 atoms): 5 to 33 s each on 16 vCPUs (AMD EPYC, Intel Xeon).", "HSE06 single point, 6 runs (77 to 82 atoms): 10 to 36 s each on 16 vCPUs (AMD EPYC, Intel Xeon)."]}